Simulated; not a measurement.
{"formula": "Rb2Mg3S4", "space_group": "Ibam", "property": "orbital make-up of the electronic states", "method": {"name": "r²SCAN+rVV10, with Löwdin's projections of the states", "program": "our DFT code", "known_error": "In our tests on 61 crystals, our DFT code and VASP agreed within 0.05 eV on a centre and 1 point on a share nine times in ten, but another choice of orbitals often changes a share by 10 to 60% of itself, and typically moves a centre by 0.1 eV, or by 0.3 for an early metal's d and 0.7 for a metal's p."}, "notes": ["Our DFT code projects the states on free atoms' orbitals, made orthogonal by Löwdin's method, and our own script averages over energy, so counts and shares are approximate.", "A shell's centre is the mean energy of the middle 80% of its filled states, over all its element's atoms, and its marks are the means around their 10% and 90% points. Its count includes its share of the bonds, so a formally empty shell has one too.", "Energies are from the valence-band top, and states are counted down to −17 eV. A shell may have gaps between its marks, so its centre is a mean and needn't be a level. Weight in a distant band can pull a mark far out, and the centre too.", "The shares of the highest filled and the lowest empty state are means over any states that are degenerate with them. Those within 0.3 eV can differ, since a flatter band nearby can outweigh that state.", "These states are calculated without spin–orbit coupling, which would split Rb 4p.", "The remaining notes are on the crystal's structure and ground state.", "The gap in r²SCAN+rVV10 is typically 20 to 30% too narrow, by our tests."], "caution": "Some of these results are doubtful; see the notes after them.", "values": {"filled_shells": {"Rb 4p": {"electrons_per_atom": 6.0, "centre_eV": -9.92, "lower_mark_eV": -10.2, "upper_mark_eV": -9.8}, "S 3p": {"electrons_per_atom": 5.4, "centre_eV": -1.15, "lower_mark_eV": -2.6, "upper_mark_eV": -0.3}}, "shares_within_0.3_eV_of_the_valence_band_top_percent": {"S 3p": 97, "the rest": 3}, "shares_within_0.3_eV_of_the_conduction_band_bottom_percent": {"S 3p": 5, "the rest": 95}, "shares_of_the_highest_filled_state_percent": {"S 3p": 98, "the rest": 2}, "shares_of_the_lowest_empty_state_percent": {"S 3p": 2, "the rest": 98}}, "structure": {"cell": {"a": 5.999, "b": 11.263, "c": 13.771}, "sites": [["Rb", "8j", 0.2365, 0.381, 0], ["Mg", "4a", 0, 0, 0.25], ["Mg", "8g", 0, 0.2768, 0.25], ["S", "16k", 0.2172, 0.1347, 0.1481]], "relaxed_in": "r²SCAN+rVV10", "starting_structure": "a guess, made by putting other elements into another crystal's structure, and relaxing or resizing it with learned potentials"}, "ground_state": {"method": "r²SCAN+rVV10", "program": "our DFT code", "energy_above_hull_meV_per_atom": 0, "magnetic_order": "none"}, "notes_on_the_results": {"notes": ["The highest energy at which Rb 4p holds most of the states is −9.70 eV, and the next band begins 6.75 eV above that.", "The rest of the states lies in shells that aren't named, such as most elements' outer s, or in no orbital, as between the atoms. At the conduction-band bottom it is so large that the named shells are a poor description. Most metals' empty p shells aren't projected on, so their neighbours' counts and shares take in part of that weight."]}, "run_times": {"this_property": ["Our DFT code, r²SCAN+rVV10 single point with density of states (18 atoms, 5×5×5 k-mesh, 11×11×11 k-mesh for the density of states): 70 s on 16 vCPUs (Intel Xeon)."]}}